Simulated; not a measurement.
{"film": "amorphous In–Ga–Zn oxide (In:Ga:Zn = 3:1:1)", "defect": "one F in place of an O", "series": "F atoms in place of O in amorphous In–Ga–Zn oxide (In:Ga:Zn = 3:1:1), from site to site", "method": "Plane-wave PAW DFT in our DFT code, at the one k-point (¼, ¼, ¼) and at the film's own fixed lattice. r²SCAN found the structures, with the middle of a smooth cutoff at 330 eV in the searches and then at 540 eV. HSE06, DD-PBE0 and HISS are single points at those structures, at 510 eV. DD-PBE0 has 1/ε∞ = 0.26 of exact exchange, by the film's calculated ε∞, and HISS is a double range-separated hybrid. An even number of electrons was relaxed without spin, and then tested for a lower magnetic state in r²SCAN, but not in the hybrids. \"HSE06, relaxed\" is no single point, but has each structure converged again in HSE06. At each charge DFT relaxed starting structures about the site. Where a first round of those gave a form of the wanted sort, with an even number of electrons, a learned potential proposed more. The lowest form of that sort was taken, which needn't be the lowest in the cell. Where hops were searched, it then settled, step by step, into any lower minimum that it reaches with its charge kept, either over less than 0.2 eV or, if that minimum is no hop away, by a way no higher than its lowest hop. The film wasn't annealed about it. At +1 it's the ion F⁻ at the chosen O's site, or within 2.5 Å of it. At −1, r²SCAN searched for a form that traps two further electrons on metals, of which one lies within 4.2 Å of that site or of the ion. Where there is none, or the level (+1/−1) lies over the conduction edge, it's a shallow donor as far as this search shows, and any such trap is at most metastable. Its starts had the ion at or beside its site, so that form and level are for an ion that has had no time to diffuse away. Parting into a neutral vacancy and a distant ion is often lower, and is estimated apart, where both were calculated. That adds the vacancy's formation energy to that of the added ion that is its cell's lowest in r²SCAN, with no interaction or barrier. Charge 0 wasn't searched, since all three traps of one electron that we tested gave it to the band in a larger cell. A hop moves the defect by over 1.5 Å, or changes which anions are bonded to each other. It keeps its charge all the way, and in r²SCAN has a barrier back of at least 0.15 eV. Ways on which the charge leaves for a band weren't aimed at, and don't count. A move of under 2.5 Å counts only if the ion both loses a metal and gains one. Changing places with an O was hardly searched. A hop may only cross the void that it's in, and leaving that can take several times as much, so the lowest doesn't show how mobile it is. Its hops were aimed at places between the film's atoms. Most leave its own site vacant, though an O may move in. Those by way of a second vacancy, which may be far lower, weren't searched. A hop's barrier is r²SCAN's highest saddle over the start, with no zero-point energy or correction for images. Where it has several, those within 0.1 eV of that one were tested too, and some lower ones, as where its prefactor is large. Its rate adds the waiting time over any of them that lengthens the wait by a quarter or more in some method. An untested one may still be the slowest. A rate is along that one way, and counts no time in any minimum but the start. A hop's end may fall further. A single hop may be undone, so these aren't the activation energies of diffusion. Climbing-image nudged elastic bands (NEBs) ran towards the likeliest neighbouring minima. A saddle was sought at each hump, and any that converged was relaxed down both sides, until saddles, or NEBs with no hump, joined the two ends, or a few rounds had run. The lowest hops found are given, with each sort of end in turn. Rates are from harmonic transition-state theory with quantum modes and no thermal expansion, times Skodje and Truhlar's tunnelling factor for a parabolic barrier. A prefactor is one saddle's rate divided by exp(−barrier/kT), so it includes the zero-point energy, which the barrier leaves out. Every method's rate has r²SCAN's prefactor, in which any other mode within 15 cm⁻¹ of zero counts as 15. The modes are the whole cell's, at the lower cutoff. Structures and charges are r²SCAN's. A way that was still unjoined after a few rounds of NEBs was dropped, unless those put it under every joined hop, in which case more were run. In, Ga and Zn count as bonded to O, F or N within 2.65, 2.35 and 2.5 Å, and to Cl within 0.35 more. Two anions are bonded within 2.1 Å, or 2.3 with Cl. A metal's count of O leaves out an added O₂. Its bond to O is broken or made if it passes that length by 0.15 Å on both sides.", "film's_making": "The film is modelled by 8 cubic, periodic and stoichiometric cells of 168 atoms, with no surface and no hydrogen of their own. A learned potential cooled each from a melt, at 10 K/ps from 1,900 to 700 K, at no pressure. r²SCAN relaxed the cells to zero pressure, though a cube keeps a shear stress of about 1 GPa, and aged them: it put a vacancy (neutral, and +2) or a proton at each O, or a hydride beside each metal atom, relaxed, undid that and relaxed again, and kept any form that was over 0.04 eV lower with no O–O or metal–metal bond. A wider search can still find lower ones. A sputtered or ALD film isn't made so, and its structure may differ.", "known_errors": "At 14 sites of seven such defects in two compositions, r²SCAN's search was repeated with about twice the starts and paths. Two, of F and Cl in an O's place, found lower starts and hadn't ended. Of the others' 14 lowest barriers, eight stayed within 0.05 eV, and six fell, by 3 to 23%, so a lower hop is often missed. Converged again in cells four times as large, in r²SCAN at the lower cutoff, 13 barriers moved by 0.06 eV (root mean square; 4% of their mean), and one of them by about 20%. Another, which moves 26 atoms, didn't converge there. At the same structures, 94 r²SCAN barriers, none of them O₂'s, differed in VASP by 0.05 eV (root mean square; 4% of their mean), and the oxide ion's by 9%. Against the RPA at the same structures, 131 barriers of F, Cl, N₂ and the oxide ion differed by 8% in r²SCAN, 4% in HSE06, 5% in DD-PBE0 and 14% in HISS (root mean squares, over their mean of 1.3 eV). These defects' prefactors weren't tested, and nor was the harmonic approximation.", "lab_check": "We know of no measured barrier or rate that is surely this defect's, so these values are unchecked.", "cell": {"atoms": "In42 Ga14 Zn14 O98", "side_Å": 13.01, "film's_density_g/cm³": 6.27}, "site": "cell 4, site 160 (In3Ga), an O that was chosen at random, apart from its cell's others", "charges": [{"charge": "+1", "start": {"it_is": "a fluoride ion", "its_anions": [{"atom": "F", "its_metals_(and_how_many_O_each_has)": "Ga at 2.20 Å (5 O), In at 2.31 Å (5 O), In at 2.48 Å (5 O), In at 2.49 Å (5 O)", "Bader_charge_e": -0.82}]}, "search": "18 relaxations at neighbouring places, 13 NEBs and 13 saddles, some of which may be the same", "hops": [{"hop": "F moves to another place", "its_move_Å": 2.74, "its_metals": {"kept": "none", "lost": "In3Ga", "gained": "InGa"}, "from_its_site_at_the_start_and_the_end_Å": [0.1, 2.9], "an_O_ends_within_1_Å_of_where_it_was": true, "saddles_on_the_way": 1, "film's_change": {"furthest_move": "F by 2.74 Å", "move_over_0.5_Å": "1 F, 2 O and 1 In", "bonds_broken": "2 In–O", "bonds_made": "2 In–O and 1 Ga–O"}, "saddle": {"its_unstable_mode_moves_most": "F", "its_anions": [{"atom": "F", "its_metals_(and_how_many_O_each_has)": "In at 2.08 Å (5 O)", "Bader_charge_e": -0.79}], "atoms_within_3.5_Å_of_the_moving_F_xyz": "F 0.00 0.00 0.00; In -1.82 0.91 -0.41; O -1.43 -1.11 1.90; O 0.93 2.11 1.31; In 0.46 -1.93 1.82; O 1.95 -0.19 -1.88; O -0.24 2.28 -1.46; Ga 0.66 0.97 -2.45; O -2.18 -0.99 -1.37; O 2.28 -1.21 1.15; O 0.25 -3.01 0.02; In 1.83 -2.15 -1.29; In 2.47 0.78 1.78; Ga 0.63 3.22 -0.07; O -2.16 2.16 1.41; In -0.51 1.85 2.76", "imaginary_wavenumber_cm⁻¹": 85}, "end": {"it_is": "a fluoride ion", "its_anions": [{"atom": "F", "its_metals_(and_how_many_O_each_has)": "Ga at 2.00 Å (4 O), In at 2.10 Å (5 O)", "Bader_charge_e": -0.78}]}, "end_over_the_start_eV": {"r²SCAN": 1.05, "HSE06": 1.11, "DD-PBE0": 1.13, "HISS": 1.27, "HSE06, relaxed": 1.1}, "barrier_eV": {"r²SCAN": 1.27, "HSE06": 1.27, "DD-PBE0": 1.28, "HISS": 1.33, "HSE06, relaxed": 1.25}, "barrier's_range_across_methods": {"eV": 0.08, "percent_of_their_mean": 6}, "zero-point_change_eV": 0.01, "rates": {"100 °C": {"prefactor_THz": 1.7, "log10_of_the_rate_per_second": {"r²SCAN": -4.9, "HSE06": -4.9, "DD-PBE0": -5.0, "HISS": -5.8, "HSE06, relaxed": -4.7}, "range_in_decades": 1.1}, "250 °C": {"prefactor_THz": 1.9, "log10_of_the_rate_per_second": {"r²SCAN": 0.1, "HSE06": 0.1, "DD-PBE0": 0.0, "HISS": -0.6, "HSE06, relaxed": 0.2}, "range_in_decades": 0.8}, "400 °C": {"prefactor_THz": 2.0, "log10_of_the_rate_per_second": {"r²SCAN": 2.8, "HSE06": 2.8, "DD-PBE0": 2.7, "HISS": 2.3, "HSE06, relaxed": 2.9}, "range_in_decades": 0.6}}}], "barriers_of_the_other_hops_that_were_found,_in_r²SCAN_at_the_lower_cutoff_eV": [1.4, 1.62, 2.44, 2.99], "notes": ["r²SCAN's search also met a minimum 0.39 eV under the start, with the defect 2.9 Å away and 2 of the atoms moved by over 0.5 Å."]}], "note_on_the_runs": "A run of rough relaxations has up to four, with the time of all and the steps of the longest.", "run_times": ["rough r²SCAN relaxations of a search, in our DFT code, 5 runs (168 atoms): 724 to 1,222 s each on 4 vCPUs (AMD EPYC, Intel Xeon).", "rough r²SCAN bands, with their saddles and descents, in our DFT code, 13 runs (168 atoms): 306 to 8,882 s each on 4 vCPUs (AMD EPYC, Intel Xeon).", "r²SCAN saddle search and single point, in our DFT code (168 atoms): 712 s on 8 vCPUs (Intel Xeon).", "single points in HSE06, DD-PBE0, HISS, with the search for lower states, in our DFT code (168 atoms): 59 s on one H100.", "HSE06 saddle search and single point, in our DFT code (168 atoms): 32 s on one H100.", "r²SCAN relaxation and single point, in our DFT code (168 atoms): 242 s on 8 vCPUs (Intel Xeon).", "single points in HSE06, DD-PBE0, HISS, with the search for lower states, in our DFT code (168 atoms): 1,015 s on 16 vCPUs (Intel Xeon).", "HSE06 relaxation and single point, in our DFT code (168 atoms): 394 s on 16 vCPUs (AMD EPYC).", "the whole cell's rough r²SCAN force constants, by finite differences, in our DFT code, 2 runs (168 atoms): 209 to 212 s each on one H100."]}